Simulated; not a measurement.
{"formula": "FrBi(SeO4)2", "space_group": "R-3", "property": "Bader charges", "method": {"name": "r²SCAN, with Bader's analysis of the density", "program": "our DFT code", "known_error": "In our tests on over 100 crystals, our DFT code's and VASP's mean charges of an element differed by 0.01 e in the median, and by about 0.3 e at most, in perchlorates, where our DFT code's match a calculation with all the electrons."}, "notes": ["A Bader charge is not an oxidation state: in a salt it's usually smaller, and in an alloy it also counts how the atoms share the space.", "Our own script averages the atoms' charges, and gives any maximum of the density on a bond between two like atoms of a non-metal or metalloid to those atoms.", "The values leave out spin–orbit coupling.", "The remaining notes are on the crystal's structure and ground state.", "Nearly all the compounds of Fr from which the hull is built are copies of like elements' compounds, so a missing competing phase is likelier than usual.", "With spin–orbit coupling a gap in r²SCAN is usually too narrow, so it needn't be nearer the real one than the gap without."], "values": {"mean_charges_e": {"Fr": 0.94, "Bi": 2.17, "Se": 2.96, "O": -1.13}, "mean_basin_volumes_Å3": {"Fr": 42.1, "Bi": 17.9, "Se": 8.7, "O": 18.1}}, "structure": {"cell": {"a": 5.366, "c": 27.639}, "sites": [["Fr", "3a", 0, 0, 0], ["Bi", "3b", 0, 0, 0.5], ["Se", "6c", 0, 0, 0.2379], ["O", "6c", 0, 0, 0.2965], ["O", "18f", 0.0058, 0.2934, 0.2173]], "relaxed_in": "r²SCAN", "starting_structure": "a guess, made by putting other elements into another crystal's structure, with its cell estimated from like compounds, by learned potentials and a fit to DFT's volumes"}, "ground_state": {"method": "r²SCAN", "program": "our DFT code", "energy_above_hull_meV_per_atom": 0, "magnetic_order": "none"}, "notes_on_the_results": {"notes": ["The basins leave out 3% of the cell, where the density is under 0.001 electrons per bohr³.", "The remaining notes are on the crystal's structure and ground state.", "Without spin–orbit coupling, a wide gap in r²SCAN of an oxide of Bi is typically within about 10% of the measured edge of absorption."]}, "run_times": {"this_property": ["Our DFT code, r²SCAN single point with Bader charges (12 atoms, 196 k-points): 36 s on 4 vCPUs (Intel Xeon)."]}}